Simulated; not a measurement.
{"series": "The size of a vacancy of C in crystals with a gap, at the charge +1", "what_changes": "the host", "about": "These values are gathered from the members' own records, and the series may have further members that aren't given here. A pair of members is compared in the methods that have both. The methods disagree on it if two put it in opposite orders, each by more than any stated margin, and it's otherwise too close to tell if one is within that margin. Signs are counted likewise. A percentage is null where the mean size is within the margin. Agreement between methods doesn't show that they're right.", "quantities": [{"quantity": "the relaxation volume with the Fermi level tied to the conduction band's edge, in Å³", "methods_and_checks": ["Plane-wave PAW DFT, from supercells' stresses, with each method on its own lattice. Against measurements, and as a share of their mean size, HSE06 missed the volumes of 12 dopants in Si, Ge, GaAs and diamond by 20% on average, the pressure shifts of 16 levels in Si, Ge, GaAs and InP by 19%, and the traceless dipoles of 6 defects in Si and diamond by 26%, with every clear sign right. Most of those levels' shifts are largely the band's own. No other host was checked, and so no oxide or nitride."], "members": [{"member": "3C-SiC", "HSE06": -1.8, "DD-r²SCAN": -1.5, "r²SCAN": -1.4}, {"member": "4H-SiC", "HSE06": -0.9, "DD-r²SCAN": -0.6, "r²SCAN": -0.5}, {"member": "diamond", "HSE06": 1.5, "DD-r²SCAN": 1.6, "r²SCAN": 1.6}], "agreement": {"margin": 0.7, "all methods": {"on_each_member's_sign": {"agree": 2, "disagree": 0, "too_close_to_tell": 1}, "on_each_pair's_order": {"agree": 3, "disagree": 0}}, "DD-r²SCAN against HSE06": {"on_each_member's_sign": {"agree": 2, "disagree": 0, "too_close_to_tell": 1}, "on_each_pair's_order": {"agree": 3, "disagree": 0}, "mean_difference": 0.233, "mean_absolute_difference_as_percent_of_the_mean_size": 16.7, "mean_absolute_difference_in_changes_between_members_as_percent_of_their_mean_size": 6.1}, "r²SCAN against HSE06": {"on_each_member's_sign": {"agree": 2, "disagree": 0, "too_close_to_tell": 1}, "on_each_pair's_order": {"agree": 3, "disagree": 0}, "mean_difference": 0.3, "mean_absolute_difference_as_percent_of_the_mean_size": 21.4, "mean_absolute_difference_in_changes_between_members_as_percent_of_their_mean_size": 9.1}}}]}